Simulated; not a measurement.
{"property": "how strain changes a point defect's energies", "host": "orthorhombic Si2N2O", "formula": "Si2N2O", "defect": "B on a site of Si paired with C on a site of N", "symbol": "B_Si–C_N", "method": "Plane-wave PAW DFT, in a supercell of 160 sites with one k-point away from Γ, Gaussian smearing of 0.01 eV and no symmetry, at 0 K and without vibrations, dispersion or spin–orbit coupling. Each charge starts from its own lowest site, structure and spin, which a search of many sites, rebonded shapes and random moves had found in r²SCAN and HSE06, without strain and with an older build. HSE06 relaxed the atoms to 0.005 eV/Å without strain, and to 0.01 at each strain of the series. DD-r²SCAN and r²SCAN each moved the atoms again, without strain. Each method has its own lattice and elastic constants, and its cutoff's middle is 510 eV in HSE06, 570 eV in DD-r²SCAN and 570 eV in r²SCAN. DD-r²SCAN is a dielectric-dependent global hybrid on r²SCAN, whose 31.1% of exact exchange is the inverse of r²SCAN's optical permittivity. Each relaxed cell was searched for lower electronic states, with an open shell's net spin held. A strained one starts from the unstrained structure and magnetic order, so another form may come lower under strain. Dipoles come from the stress less the perfect supercell's, averaged over the defect's own symmetry. Charged formation energies have Kumagai and Oba's correction, with r²SCAN's static permittivity and its slope in the strain. Their dipoles take the band edge's own slope, in place of the program's estimated offset.", "known_error": "Against measurements, and as a share of their mean size, HSE06 missed the volumes of 12 dopants in Si, Ge, GaAs and diamond by 20% on average, the pressure shifts of 16 levels in Si, Ge, GaAs and InP by 19%, and the traceless dipoles of 6 defects in Si and diamond by 26%, with every clear sign right. Most of those levels' shifts are largely the band's own. No other host was checked, and so no oxide or nitride.", "definitions": "Strain and stress are positive in tension. The conventional cell's a lies along x and its b in the plane of x and y, and tensors are listed as xx, yy, zz, yz, xz and xy. The elastic dipole is minus the formation energy's slope in the strain, with the atoms' chemical potentials fixed. The relaxation volume is that energy's slope in the pressure, where 1 Å³ is 6.24 meV/GPa. It's the crystal's change of volume at a fixed number of sites. An atom's listed neighbours are only its nearest, and may leave out bonds that are over about a tenth longer. A charged defect's values depend on where its electrons go, and have the Fermi level tied to the valence band's top unless they name the conduction band. Where a strain splits either edge, dipoles and slopes take its mean, while the series takes the highest valence state and the lowest conduction one. Under biaxial strain the crystal is a film on the named plane with a free face, and under uniaxial stress a bar along the named direction with free sides, both by linear elasticity. The values hold only for the printed form and its copies under the host's symmetry. Any form on an unlike site or along an unlike bond wasn't strained, though it can lie close in energy and have slopes of the other sign.", "notes": ["At the charge -2: In the search this pair lay above its separated parts at every Fermi level, so it isn't bound, and would last only while they can't move.", "By the search it can also take the charge +2, at which it wasn't strained.", "All the methods share a supercell and k-point that needn't have the host's symmetry. Where an unpaired electron has nearly equal orbitals to choose from, that can pick one or turn the dipole.", "In HSE06 a first series tipped the charge 0 into a form that is 0.06 eV lower even without strain, and all its values are for that form."], "host_crystal": {"space_group": "Cmc2_1", "a_b_c_Å": {"HSE06": [8.887, 5.506, 4.857], "DD-r²SCAN": [8.832, 5.474, 4.829], "r²SCAN": [8.885, 5.501, 4.856]}, "volume_per_atom_Å3": {"HSE06": 11.88, "DD-r²SCAN": 11.67, "r²SCAN": 11.87}, "bulk_modulus_GPa": {"HSE06": 143, "DD-r²SCAN": 147, "r²SCAN": 134}, "elastic_constants_in_HSE06_GPa": {"C11": 337, "C12": 91, "C13": 59, "C22": 260, "C23": 39, "C33": 337, "C44": 143, "C55": 64, "C66": 80}, "band_gap_eV": {"HSE06": 6.59, "DD-r²SCAN": 8.2, "r²SCAN": 5.63}, "gap_under_pressure_meV_per_GPa": {"HSE06": 57.8, "DD-r²SCAN": 63.2, "r²SCAN": 66.4}, "dipole_to_add_per_unit_charge_for_the_conduction_band_in_HSE06_eV": [11.1, 5.8, 9.1, 0.0, 0.0, 0.0]}, "states": [{"charge": 0, "net_spin_μB": 0, "structure_in_HSE06": {"point_group_within_0.1_Å": "1", "in_words": "One B has 2 N at 1.46 to 1.47 Å and 1 C at 1.59 Å, and lies 0.57 Å from a site of Si, which in the perfect crystal has 4 neighbours at a mean 1.70 Å. One C has 1 O at 1.57 Å, 1 B at 1.59 Å and 2 Si at 1.89 to 1.94 Å, and lies 0.49 Å from a site of N, which in the perfect crystal has 3 neighbours at a mean 1.72 Å. One O lies between the sites, with 1 C at 1.57 Å and 1 Si at 1.70 Å. A site of O, which in the perfect crystal has 2 neighbours at a mean 1.62 Å, is empty, with 1 Si at 1.44 Å and 1 B at 2.16 Å from its middle. The host's other largest moves are Si by 0.32 Å.", "nearest_atoms_Å": ["O 0.71 0.23 0.19", "B -1.12 -0.21 -0.54", "C -0.59 -0.20 0.96", "Si 2.33 -0.11 -0.19", "N -1.55 1.04 -1.17", "N -1.13 -1.51 -1.21", "Si -0.45 -1.80 1.95", "Si -1.71 1.03 1.96"]}, "Bader_charges_and_volumes_in_HSE06": "B +2.21 e and 2.2 Å³; C -1.62 e and 14.5 Å³; O -1.32 e and 16.1 Å³; the perfect host's N -2.39 e and 17.4 Å³; the perfect host's O -1.69 e and 17.7 Å³; the perfect host's Si +3.24 e and 3.0 Å³", "elastic_dipole_eV": {"HSE06": [-17.9, -5.8, -5.0, 0.8, 12.8, 0.5], "DD-r²SCAN": [-18.5, -5.7, -5.0, 0.8, 13.2, 0.6], "r²SCAN": [-16.9, -5.0, -4.2, 0.8, 12.2, 0.4]}, "relaxation_volume_Å3": {"HSE06": -9.7, "DD-r²SCAN": -9.6, "r²SCAN": -9.4}, "slopes_of_the_formation_energy": {"meV_per_%_of_biaxial_strain": {"(0 0 1)": {"HSE06": 223, "DD-r²SCAN": 229, "r²SCAN": 209}}, "meV_per_%_of_strain_under_uniaxial_stress": {"[1 0 0]": {"HSE06": 153, "DD-r²SCAN": 160, "r²SCAN": 149}}}}, {"charge": -1, "net_spin_μB": 1, "structure_in_HSE06": {"point_group_within_0.04_Å": "1", "in_words": "One B has 1 O at 1.49 Å, 2 N at 1.60 Å and 1 C at 1.63 Å, and lies on a site of Si, which in the perfect crystal has 4 neighbours at a mean 1.70 Å. One C has 1 B at 1.63 Å and 2 Si at 1.81 Å, and lies 0.15 Å from a site of N, which in the perfect crystal has 3 neighbours at a mean 1.72 Å. The largest moments, in μB, are 0.62 on C.", "nearest_atoms_Å": ["B 0.15 0.06 -0.80", "C -0.16 -0.06 0.79", "O 1.60 0.33 -1.01", "N -0.23 -1.33 -1.48", "N -0.68 1.25 -1.47", "Si 0.21 -1.60 1.67", "Si -1.13 1.19 1.67"]}, "Bader_charges_and_volumes_in_HSE06": "B +2.25 e and 1.7 Å³; C -2.16 e and 18.5 Å³", "elastic_dipole_eV": {"HSE06": [-2.7, -2.5, 0.4, 0.5, -0.2, -0.9], "DD-r²SCAN": [-2.2, -2.1, 0.7, 0.5, -0.3, -1.0], "r²SCAN": [-2.0, -1.5, 1.1, 0.5, -0.2, -1.0]}, "relaxation_volume_Å3": {"HSE06": -1.7, "DD-r²SCAN": -1.3, "r²SCAN": -1.0}, "relaxation_volume_with_the_Fermi_level_at_the_conduction_band_Å3": {"HSE06": -11.0, "DD-r²SCAN": -11.5, "r²SCAN": -11.6}, "slopes_of_the_formation_energy": {"meV_per_%_of_biaxial_strain": {"(0 0 1)": {"HSE06": 53, "DD-r²SCAN": 46, "r²SCAN": 38}}, "meV_per_%_of_strain_under_uniaxial_stress": {"[1 0 0]": {"HSE06": 19, "DD-r²SCAN": 16, "r²SCAN": 16}}}}, {"charge": -2, "net_spin_μB": 0, "structure_in_HSE06": {"point_group_within_0.1_Å": "1", "in_words": "One B has 1 O at 1.51 Å, 1 C at 1.59 Å and 2 N at 1.62 to 1.64 Å, and lies on a site of Si, which in the perfect crystal has 4 neighbours at a mean 1.70 Å. One C has 1 B at 1.59 Å and 2 Si at 1.73 to 1.74 Å, and lies 0.17 Å from a site of N, which in the perfect crystal has 3 neighbours at a mean 1.72 Å.", "nearest_atoms_Å": ["B 0.14 0.70 0.34", "C -0.15 -0.70 -0.34", "O 1.58 1.12 0.18", "N -0.20 0.60 1.92", "N -0.72 1.91 -0.37", "Si -1.14 -1.96 0.31", "Si 0.15 -0.92 -2.04"]}, "Bader_charges_and_volumes_in_HSE06": "B +2.23 e and 1.8 Å³; C -2.78 e and 21.0 Å³", "elastic_dipole_eV": {"HSE06": [2.3, 0.0, 2.2, 1.2, -1.2, 2.1], "DD-r²SCAN": [3.2, 0.7, 2.8, 1.2, -1.2, 2.2], "r²SCAN": [3.3, 1.7, 3.4, 1.0, -1.1, 2.1]}, "relaxation_volume_Å3": {"HSE06": 1.5, "DD-r²SCAN": 2.2, "r²SCAN": 3.2}, "relaxation_volume_with_the_Fermi_level_at_the_conduction_band_Å3": {"HSE06": -17.0, "DD-r²SCAN": -18.0, "r²SCAN": -18.1}, "slopes_of_the_formation_energy": {"meV_per_%_of_biaxial_strain": {"(0 0 1)": {"HSE06": -17, "DD-r²SCAN": -32, "r²SCAN": -41}}, "meV_per_%_of_strain_under_uniaxial_stress": {"[1 0 0]": {"HSE06": -20, "DD-r²SCAN": -26, "r²SCAN": -24}}}}], "levels": [{"transition": "(0/-1)", "above_the_valence_band_eV": {"HSE06": 1.51, "DD-r²SCAN": 2.19, "r²SCAN": 0.74}, "growth_of_its_distance_from_the_valence_band_meV_per_GPa": {"HSE06": 50, "DD-r²SCAN": 51, "r²SCAN": 53}, "growth_of_its_distance_from_the_conduction_band_meV_per_GPa": {"HSE06": 8, "DD-r²SCAN": 12, "r²SCAN": 14}}, {"transition": "(-1/-2)", "notes": ["These charges' lowest forms are different centres, on unlike sites, along unlike axes or with their parts exchanged. So this level and its shifts hold only if the defect can move from one to the other."], "above_the_valence_band_eV": {"HSE06": 4.08, "DD-r²SCAN": 5.14, "r²SCAN": 3.45}, "growth_of_its_distance_from_the_valence_band_meV_per_GPa": {"HSE06": 20, "DD-r²SCAN": 22, "r²SCAN": 26}, "growth_of_its_distance_from_the_conduction_band_meV_per_GPa": {"HSE06": 38, "DD-r²SCAN": 41, "r²SCAN": 41}}], "agreement_of_the_methods": "Each of the defect's volumes and slopes has 3 methods. Of the 15 that aren't close to zero, they agree on every sign, and their range is a median 15% of the largest size. They agree on the order of the charges' volumes.", "series_in_HSE06": {"hydrostatic_pressure": {"volume_change_%": [-1.5, 0.0, 1.5], "pressure_GPa": [2.08, 0.0, -2.21], "band_gap_eV": [6.716, 6.587, 6.467], "charge_0": {"change_in_formation_energy_meV": [-127, 0, 132], "mean_distance_from_B_to_its_2_nearest_N_Å": [1.461, 1.464, 1.468], "mean_distance_from_C_to_its_1_nearest_O_Å": [1.56, 1.567, 1.578]}, "charge_-1": {"change_in_formation_energy_meV": [-18, 0, 29], "mean_distance_from_B_to_its_1_nearest_O_Å": [1.484, 1.489, 1.495], "mean_distance_from_C_to_its_1_nearest_B_Å": [1.621, 1.626, 1.632]}, "charge_-2": {"change_in_formation_energy_meV": [30, 0, -13], "mean_distance_from_B_to_its_1_nearest_O_Å": [1.506, 1.51, 1.516], "mean_distance_from_C_to_its_1_nearest_B_Å": [1.586, 1.59, 1.594]}, "(0/-1)_above_the_valence_band_eV": [1.616, 1.507, 1.403], "(-1/-2)_between_different_centres_above_the_valence_band_eV": [4.125, 4.078, 4.036]}, "biaxial_strain_on_(0 0 1)": {"strain_%": [-2.0, -1.0, 0.0, 1.0, 2.0], "stress_GPa": [-6.86, -3.59, 0.0, 3.87, 7.85], "volume_change_per_unit_strain": 1.71, "band_gap_eV": [6.892, 6.735, 6.587, 6.447, 6.306], "rise_of_the_valence_top_beyond_its_mean_slope_meV": [-27, -7, 0, -6, -22], "charge_0": {"change_in_formation_energy_meV": [-477, -233, 0, 218, 421], "mean_distance_from_B_to_its_2_nearest_N_Å": [1.488, 1.491, 1.464, 1.468, 1.474], "mean_distance_from_C_to_its_1_nearest_O_Å": [1.588, 1.606, 1.567, 1.58, 1.597]}, "charge_-1": {"change_in_formation_energy_meV": [-59, -41, 0, 61, 130], "mean_distance_from_B_to_its_1_nearest_O_Å": [1.471, 1.479, 1.489, 1.501, 1.514], "mean_distance_from_C_to_its_1_nearest_B_Å": [1.632, 1.628, 1.626, 1.625, 1.624]}, "charge_-2": {"change_in_formation_energy_meV": [115, 38, 0, -4, 12], "mean_distance_from_B_to_its_1_nearest_O_Å": [1.489, 1.498, 1.51, 1.526, 1.544], "mean_distance_from_C_to_its_1_nearest_B_Å": [1.582, 1.585, 1.59, 1.595, 1.6]}, "(0/-1)_above_the_valence_band_eV": [1.925, 1.699, 1.507, 1.35, 1.217], "(-1/-2)_between_different_centres_above_the_valence_band_eV": [4.252, 4.157, 4.078, 4.013, 3.959]}, "uniaxial_stress_along_[1 0 0]": {"strain_%": [-1.0, 0.0, 1.0], "stress_GPa": [-2.97, 0.0, 3.0], "volume_change_per_unit_strain": 0.53, "band_gap_eV": [6.659, 6.587, 6.501], "charge_0": {"change_in_formation_energy_meV": [-158, 0, 149], "mean_distance_from_B_to_its_2_nearest_N_Å": [1.468, 1.464, 1.462], "mean_distance_from_C_to_its_1_nearest_O_Å": [1.561, 1.567, 1.577]}, "charge_-1": {"change_in_formation_energy_meV": [-20, 0, 18], "mean_distance_from_B_to_its_1_nearest_O_Å": [1.479, 1.489, 1.5], "mean_distance_from_C_to_its_1_nearest_B_Å": [1.627, 1.626, 1.625]}, "charge_-2": {"change_in_formation_energy_meV": [18, 0, -22], "mean_distance_from_B_to_its_1_nearest_O_Å": [1.499, 1.51, 1.523], "mean_distance_from_C_to_its_1_nearest_B_Å": [1.59, 1.59, 1.589]}, "(0/-1)_above_the_valence_band_eV": [1.644, 1.507, 1.376], "(-1/-2)_between_different_centres_above_the_valence_band_eV": [4.116, 4.078, 4.038]}}, "run_times": ["HSE06 relaxation and search for lower states of the perfect supercell, in the DFT code (160 atoms): 24 s on one H200.", "HSE06 relaxation and search for lower states, in the DFT code, 4 runs (160 atoms): 26 to 36 s each on one H100.", "HSE06 relaxations and searches for lower states under strain of the perfect supercell, in the DFT code, 3 runs (160 atoms): 44 to 80 s each on one H200.", "HSE06 relaxations and searches for lower states under strain, in the DFT code, 4 runs (160 atoms): 152 to 215 s each on one H100.", "DD-r²SCAN relaxation and search for lower states of the perfect supercell, in the DFT code (160 atoms): 47 s on one H200.", "DD-r²SCAN relaxation and search for lower states, in the DFT code, 3 runs (160 atoms): 34 to 39 s each on one H100.", "r²SCAN relaxation and search for lower states of the perfect supercell, in the DFT code (160 atoms): 101 s on 8 vCPUs (AMD EPYC).", "r²SCAN relaxation and search for lower states, in the DFT code, 3 runs (160 atoms): 118 to 178 s each on 8 vCPUs (AMD EPYC 9755)."]}